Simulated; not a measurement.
{"formula": "Co2MnS4", "space_group": "Fd-3m", "property": "effective masses", "method": {"name": "r²SCAN without spin–orbit coupling or phonons, as the bare bands' conductivity masses, averaged over each edge's carriers at 300 K", "program": "The DFT code and BoltzTraP2 26.3.1", "known_error": "We have no test on magnets or on bands as narrow as its holes', whose masses depend strongly on the functional, and whose real carriers often hop as small polarons."}, "notes": ["The distance to the next band is the least at one k-point, among the states within 0.1 eV of the edge.", "The moments are held in their order, which a real crystal may have lost at 300 K. Another order, even of nearly the same energy, can halve or double a heavy mass.", "Coordinates of k are in the reciprocal axes of the conventional cell.", "The remaining notes are on the crystal's structure and ground state.", "r²SCAN can choose the wrong magnetic order, or give one to a crystal that really has none."], "caution": "Some of these results are doubtful; see the notes after them.", "values": {"electron_mass_mₑ": 1.0, "electron_density_of_states_mass_mₑ": 4.0, "effective_density_of_conduction_states_at_300_K_per_cm3": 2e+20, "conduction_bottom_at": "near k = (1, 0.11, 0)", "distance_to_the_next_conduction_band_of_its_spin_eV": 0.01, "hole_mass_mₑ": 4.2, "hole_density_of_states_mass_mₑ": 24, "effective_density_of_valence_states_at_300_K_per_cm3": 3e+21, "valence_top_at": "W", "distance_to_the_next_valence_band_of_its_spin_eV": 0.0}, "structure": {"origin_choice": 2, "cell": {"a": 9.64}, "sites": [["Co", "16c", 0, 0, 0], ["Mn", "8b", 0.375, 0.375, 0.375], ["S", "32e", 0.2347, 0.2347, 0.2347]], "relaxed_in": "r²SCAN", "starting_structure": "a guess, made by putting other elements into another crystal's structure, and relaxing or resizing it with learned potentials"}, "ground_state": {"method": "r²SCAN", "program": "dft", "energy_above_hull_meV_per_atom": 11, "magnetic_order": "antiferromagnetic"}, "notes_on_the_results": {"notes": ["The valence band comes within 0.02 eV of its top at a point near k = (1, 0.11, 0) too.", "HSE06 puts the conduction bottom at X, so the electrons' masses may differ from these.", "HSE06 puts the valence top at Γ, so the holes' masses may differ from these.", "The gap of these bands, 1.00 eV, is well under HSE06's, 1.80, but HSE06 can overstate the gaps of such compounds, so either may be the nearer.", "The remaining notes are on the crystal's structure and ground state.", "Without a U, the gap in r²SCAN of a compound with moments on an open d shell can be several times too narrow."]}, "run_times": {"this_property": ["r²SCAN single point with band energies, 2 runs (14 atoms, 6×6×6 k-mesh, spin-polarised): 20 s (bands at 2 k-points) and 31 s (bands at 16 k-points) on 4 vCPUs (AMD EPYC).", "r²SCAN single point with band energies, 5 runs (14 atoms, 6×6×6 k-mesh, spin-polarised): from 17 s (bands at 41 k-points) to 54 s (bands at 320 k-points) on 16 vCPUs (AMD EPYC), summing to 3.1 min.", "BoltzTraP2, band interpolation and Boltzmann transport (14 atoms, 18 bands, 352 irreducible k-points): 14 s on 4 vCPUs (Intel Xeon).", "Together these used 54 vCPU-minutes."]}}